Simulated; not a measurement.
{"property": "how strain changes a point defect's energies", "host": "β-Si3N4", "formula": "Si3N4", "defect": "an interstitial C", "symbol": "C_i", "method": "Plane-wave PAW DFT, in a supercell of 168 sites with one k-point away from Γ, Gaussian smearing of 0.01 eV and no symmetry, at 0 K and without vibrations, dispersion or spin–orbit coupling. Each charge starts from its own lowest site, structure and spin, which a search of many sites, rebonded shapes and random moves had found in r²SCAN and HSE06, without strain. HSE06 relaxed the atoms to 0.005 eV/Å without strain, and to 0.01 at each strain of the series. DD-r²SCAN and r²SCAN each moved the atoms again, without strain. Each method has its own lattice and elastic constants, and its cutoff's middle is 510 eV in HSE06, 570 eV in DD-r²SCAN and 570 eV in r²SCAN. DD-r²SCAN is a dielectric-dependent global hybrid on r²SCAN, whose 24.8% of exact exchange is the inverse of r²SCAN's optical permittivity. Each relaxed cell was searched for lower electronic states, with an open shell's net spin held. A strained one starts from the unstrained structure and magnetic order, so another form may come lower under strain. Dipoles come from the stress less the perfect supercell's, averaged over the defect's own symmetry. Charged formation energies have Kumagai and Oba's correction, with r²SCAN's static permittivity and its slope in the strain. Their dipoles take the band edge's own slope, in place of the program's estimated offset.", "known_error": "Against measurements, and as a share of their mean size, HSE06 missed the volumes of 12 dopants in Si, Ge, GaAs and diamond by 20% on average, the pressure shifts of 16 levels in Si, Ge, GaAs and InP by 19%, and the traceless dipoles of 6 defects in Si and diamond by 26%, with every clear sign right. Most of those levels' shifts are largely the band's own. No other host was checked, and so no oxide or nitride.", "definitions": "Strain and stress are positive in tension. The conventional cell's a lies along x and its b in the plane of x and y, and tensors are listed as xx, yy, zz, yz, xz and xy. The elastic dipole is minus the formation energy's slope in the strain, with the atoms' chemical potentials fixed. The relaxation volume is that energy's slope in the pressure, where 1 Å³ is 6.24 meV/GPa. It's the crystal's change of volume at a fixed number of sites. An atom's listed neighbours are only its nearest, and may leave out bonds that are over about a tenth longer. A charged defect's values depend on where its electrons go, and have the Fermi level tied to the valence band's top unless they name the conduction band. Where a strain splits either edge, dipoles and slopes take its mean, while the series takes the highest valence state and the lowest conduction one. Under biaxial strain the crystal is a film on the named plane with a free face, and under uniaxial stress a bar along the named direction with free sides, both by linear elasticity. Slopes are for the printed orientation under each equivalent plane or direction. The series takes at each sign the one that lowers the energy most, as if the defect could turn. Each charge is oriented and turned by itself, so the difference of two charges' printed slopes needn't be a level's. The values hold only for the printed form and its copies under the host's symmetry. Any form on an unlike site or along an unlike bond wasn't strained, though it can lie close in energy and have slopes of the other sign.", "notes": ["At the charges 0, -1 and -2 the added C has taken a site of N, and the atom between the sites is the N that it ousted.", "By the search it can also take the charge -4, +1, +2, +3 and +4, at which it wasn't strained.", "All the methods share a supercell and k-point that needn't have the host's symmetry. Where an unpaired electron has nearly equal orbitals to choose from, that can pick one or turn the dipole."], "host_crystal": {"space_group": "P6_3/m", "a_b_c_Å": {"HSE06": [7.598, 7.598, 2.903], "DD-r²SCAN": [7.566, 7.566, 2.892], "r²SCAN": [7.605, 7.605, 2.906]}, "volume_per_atom_Å3": {"HSE06": 10.36, "DD-r²SCAN": 10.24, "r²SCAN": 10.4}, "bulk_modulus_GPa": {"HSE06": 257, "DD-r²SCAN": 269, "r²SCAN": 254}, "elastic_constants_in_HSE06_GPa": {"C11": 439, "C12": 199, "C13": 116, "C33": 571, "C44": 109, "C66": 120}, "band_gap_eV": {"HSE06": 5.78, "DD-r²SCAN": 7.01, "r²SCAN": 4.99}, "gap_under_pressure_meV_per_GPa": {"HSE06": 13.8, "DD-r²SCAN": 14.1, "r²SCAN": 14.4}, "dipole_to_add_per_unit_charge_for_the_conduction_band_in_HSE06_eV": [-4.3, -4.3, 21.1, 0.0, 0.0, 0.0]}, "states": [{"charge": 0, "net_spin_μB": 2, "structure_in_HSE06": {"point_group_within_0.04_Å": "m", "in_words": "One C has 1 N at 1.39 Å and 3 Si at 1.86 Å, and lies 0.31 Å from a site of N, which in the perfect crystal has 3 neighbours at a mean 1.73 Å. One N lies between the sites, with 1 C at 1.39 Å. The largest moments, in μB, are 1.32 on N and 0.17 on C.", "nearest_atoms_Å": ["C -0.70 0.04 0.00", "N 0.70 -0.04 0.00", "Si -1.02 1.06 -1.52", "Si -0.83 -1.82 0.00", "Si -1.02 1.06 1.52"]}, "Bader_charges_and_volumes_in_HSE06": "C -1.66 e and 13.0 Å³; N -0.62 e and 13.3 Å³; the perfect host's N -2.39 e and 15.7 Å³; the perfect host's Si +3.19 e and 3.2 Å³", "elastic_dipole_eV": {"HSE06": [4.1, 11.8, 8.4, 0.0, 0.0, 2.0], "DD-r²SCAN": [4.1, 12.7, 8.4, 0.0, 0.0, 2.3], "r²SCAN": [3.9, 12.0, 8.2, 0.0, 0.0, 2.0]}, "relaxation_volume_Å3": {"HSE06": 5.1, "DD-r²SCAN": 5.0, "r²SCAN": 5.1}, "slopes_of_the_formation_energy": {"meV_per_%_of_biaxial_strain": {"(0 0 1)": {"HSE06": -125, "DD-r²SCAN": -134, "r²SCAN": -127}}, "meV_per_%_of_strain_under_uniaxial_stress": {"[1 0 0]": {"HSE06": 18, "DD-r²SCAN": 23, "r²SCAN": 21}, "[1 1 0]": {"HSE06": -88, "DD-r²SCAN": -98, "r²SCAN": -90}, "[0 1 0]": {"HSE06": -39, "DD-r²SCAN": -41, "r²SCAN": -41}}}}, {"charge": -1, "net_spin_μB": 1, "structure_in_HSE06": {"point_group_within_0.04_Å": "m", "in_words": "One C has 1 N at 1.47 Å and 3 Si at 1.84 to 1.85 Å, and lies 0.35 Å from a site of N, which in the perfect crystal has 3 neighbours at a mean 1.73 Å. One N lies between the sites, with 1 C at 1.47 Å and 1 Si at 1.90 Å. The host's other largest moves are Si by 0.34 Å. The largest moments, in μB, are 0.70 on N.", "nearest_atoms_Å": ["N 0.73 0.10 0.00", "C -0.73 -0.10 0.00", "Si -0.85 -1.93 0.00", "Si -1.12 0.85 -1.54", "Si -1.12 0.85 1.54", "Si 1.04 1.97 0.00"]}, "Bader_charges_and_volumes_in_HSE06": "C -1.90 e and 13.5 Å³; N -1.09 e and 14.1 Å³", "elastic_dipole_eV": {"HSE06": [7.1, 1.9, 14.2, 0.0, 0.0, -1.6], "DD-r²SCAN": [7.4, 2.1, 14.6, 0.0, 0.0, -1.6], "r²SCAN": [7.3, 2.3, 14.1, 0.0, 0.0, -1.6]}, "relaxation_volume_Å3": {"HSE06": 4.7, "DD-r²SCAN": 4.6, "r²SCAN": 4.8}, "relaxation_volume_with_the_Fermi_level_at_the_conduction_band_Å3": {"HSE06": 2.5, "DD-r²SCAN": 2.4, "r²SCAN": 2.5}, "slopes_of_the_formation_energy": {"meV_per_%_of_biaxial_strain": {"(0 0 1)": {"HSE06": -32, "DD-r²SCAN": -36, "r²SCAN": -40}}, "meV_per_%_of_strain_under_uniaxial_stress": {"[1 0 0]": {"HSE06": -46, "DD-r²SCAN": -48, "r²SCAN": -47}, "[1 1 0]": {"HSE06": 29, "DD-r²SCAN": 28, "r²SCAN": 25}, "[0 1 0]": {"HSE06": -10, "DD-r²SCAN": -11, "r²SCAN": -13}}}}, {"charge": -2, "net_spin_μB": 0, "structure_in_HSE06": {"point_group_within_0.1_Å": "1", "in_words": "One C has 1 N at 1.48 Å and 3 Si at 1.80 to 1.84 Å, and lies 0.22 Å from a site of N, which in the perfect crystal has 3 neighbours at a mean 1.73 Å. One N lies between the sites, with 1 C at 1.48 Å and 2 Si at 1.76 to 1.86 Å. One N has 3 Si at 1.68 to 1.84 Å, and lies 0.69 Å from a site of N, which in the perfect crystal has 3 neighbours at a mean 1.73 Å.", "nearest_atoms_Å": ["N 0.17 0.17 -0.18", "N -1.72 -0.34 0.90", "C 1.55 0.17 -0.71", "Si -1.18 -1.22 2.23", "Si -0.98 -1.10 -0.60", "Si -1.06 1.30 0.65", "Si 1.72 1.14 -2.22", "Si 1.69 1.15 0.80", "Si 1.91 -1.63 -0.70"]}, "Bader_charges_and_volumes_in_HSE06": "C -1.93 e and 14.3 Å³; N -1.84 e and 10.4 Å³; N -2.32 e and 16.2 Å³", "elastic_dipole_eV": {"HSE06": [1.3, 16.6, 20.5, 1.2, -1.0, 7.9], "DD-r²SCAN": [0.8, 17.3, 21.3, 1.2, -1.5, 7.8], "r²SCAN": [1.3, 17.1, 20.5, 1.2, -1.3, 7.6]}, "relaxation_volume_Å3": {"HSE06": 7.8, "DD-r²SCAN": 7.6, "r²SCAN": 8.0}, "relaxation_volume_with_the_Fermi_level_at_the_conduction_band_Å3": {"HSE06": 3.4, "DD-r²SCAN": 3.1, "r²SCAN": 3.4}, "slopes_of_the_formation_energy": {"meV_per_%_of_biaxial_strain": {"(0 0 1)": {"HSE06": -95, "DD-r²SCAN": -95, "r²SCAN": -102}}, "meV_per_%_of_strain_under_uniaxial_stress": {"[1 0 0]": {"HSE06": 82, "DD-r²SCAN": 89, "r²SCAN": 83}, "[1 1 0]": {"HSE06": -180, "DD-r²SCAN": -183, "r²SCAN": -179}, "[0 1 0]": {"HSE06": 16, "DD-r²SCAN": 11, "r²SCAN": 8}}}}], "levels": [{"transition": "(0/-1)", "above_the_valence_band_eV": {"HSE06": 2.42, "DD-r²SCAN": 3.09, "r²SCAN": 1.83}, "growth_of_its_distance_from_the_valence_band_meV_per_GPa": {"HSE06": -2, "DD-r²SCAN": -2, "r²SCAN": -1}, "growth_of_its_distance_from_the_conduction_band_meV_per_GPa": {"HSE06": 16, "DD-r²SCAN": 16, "r²SCAN": 16}}, {"transition": "(-1/-2)", "above_the_valence_band_eV": {"HSE06": 3.42, "DD-r²SCAN": 4.24, "r²SCAN": 2.95}, "growth_of_its_distance_from_the_valence_band_meV_per_GPa": {"HSE06": 19, "DD-r²SCAN": 19, "r²SCAN": 20}, "growth_of_its_distance_from_the_conduction_band_meV_per_GPa": {"HSE06": -6, "DD-r²SCAN": -5, "r²SCAN": -5}}], "agreement_of_the_methods": "Each of the defect's volumes and slopes has 3 methods. Of the 20 that aren't close to zero, they agree on every sign, and their range is a median 7% of the largest size. They agree on the order of the charges' volumes.", "series_in_HSE06": {"hydrostatic_pressure": {"volume_change_%": [-1.5, 0.0, 1.5], "pressure_GPa": [3.96, 0.0, -3.74], "band_gap_eV": [5.837, 5.784, 5.731], "charge_0": {"change_in_formation_energy_meV": [122, 0, -121], "mean_distance_from_C_to_its_1_nearest_N_Å": [1.394, 1.394, 1.394]}, "charge_-1": {"change_in_formation_energy_meV": [111, 0, -114], "mean_distance_from_C_to_its_1_nearest_N_Å": [1.465, 1.465, 1.465]}, "charge_-2": {"change_in_formation_energy_meV": [185, 0, -190], "mean_distance_from_C_to_its_1_nearest_N_Å": [1.48, 1.48, 1.48]}, "(0/-1)_above_the_valence_band_eV": [2.407, 2.417, 2.424], "(-1/-2)_above_the_valence_band_eV": [3.494, 3.42, 3.343]}, "biaxial_strain_on_(0 0 1)": {"strain_%": [-2.0, -1.0, 0.0, 1.0, 2.0], "stress_GPa": [-12.24, -6.02, 0.0, 5.8, 11.34], "volume_change_per_unit_strain": 1.59, "band_gap_eV": [5.433, 5.61, 5.784, 5.918, 5.763], "rise_of_the_valence_top_beyond_its_mean_slope_meV": [2, 1, 0, 1, 4], "charge_0": {"change_in_formation_energy_meV": [256, 127, 0, -124, -245], "mean_distance_from_C_to_its_1_nearest_N_Å": [1.391, 1.393, 1.394, 1.394, 1.395]}, "charge_-1": {"change_in_formation_energy_meV": [58, 30, 0, -35, -82], "mean_distance_from_C_to_its_1_nearest_N_Å": [1.465, 1.465, 1.465, 1.465, 1.463]}, "charge_-2": {"change_in_formation_energy_meV": [168, 89, 0, -100, -212], "mean_distance_from_C_to_its_1_nearest_N_Å": [1.48, 1.48, 1.48, 1.48, 1.481]}, "(0/-1)_above_the_valence_band_eV": [2.22, 2.321, 2.417, 2.506, 2.581], "(-1/-2)_above_the_valence_band_eV": [3.529, 3.479, 3.42, 3.356, 3.289]}, "uniaxial_stress_along_[1 0 0]_unless_another_is_named": {"strain_%": [-1.0, 0.0, 1.0], "stress_GPa": [-3.38, 0.0, 3.43], "volume_change_per_unit_strain": 0.46, "band_gap_eV": [5.732, 5.784, 5.831], "charge_0": {"direction": ["[1 0 0]", null, "[1 1 0]"], "change_in_formation_energy_meV": [-18, 0, -86], "mean_distance_from_C_to_its_1_nearest_N_Å": [1.393, 1.394, 1.394]}, "charge_-1": {"direction": ["[1 1 0]", null, "[1 0 0]"], "change_in_formation_energy_meV": [-28, 0, -44], "mean_distance_from_C_to_its_1_nearest_N_Å": [1.465, 1.465, 1.466]}, "charge_-2": {"direction": ["[1 0 0]", null, "[1 1 0]"], "change_in_formation_energy_meV": [-86, 0, -184], "mean_distance_from_C_to_its_1_nearest_N_Å": [1.484, 1.48, 1.477]}, "(0/-1)_above_the_valence_band_eV": [2.407, 2.417, 2.459], "(-1/-2)_above_the_valence_band_eV": [3.362, 3.42, 3.28]}}, "run_times": ["HSE06 relaxation and search for lower states of the perfect supercell, in the DFT code (168 atoms): 25 s on one H200.", "HSE06 relaxation and search for lower states, in the DFT code, 3 runs (169 atoms): 24 to 29 s each on one H200.", "HSE06 relaxations and searches for lower states under strain of the perfect supercell, in the DFT code, 3 runs (168 atoms): 36 to 72 s each on one H200.", "HSE06 relaxations and searches for lower states under strain of the perfect supercell, in the DFT code (168 atoms): 38 s on one H100.", "HSE06 relaxations and searches for lower states under strain, in the DFT code, 3 runs (169 atoms): 122 to 166 s each on one H200.", "DD-r²SCAN relaxation and search for lower states of the perfect supercell, in the DFT code (168 atoms): 33 s on one H100.", "DD-r²SCAN relaxation and search for lower states, in the DFT code, 3 runs (169 atoms): 29 to 36 s each on one H200.", "r²SCAN relaxation and search for lower states of the perfect supercell, in the DFT code (168 atoms): 95 s on 8 vCPUs (AMD EPYC).", "r²SCAN relaxation and search for lower states, in the DFT code, 3 runs (169 atoms): 121 to 182 s each on 8 vCPUs (AMD EPYC)."]}